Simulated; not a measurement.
{"property": "segregation of a dopant, solute or vacancy to a planar fault", "host": "Ru", "host_structure": "hcp", "fault": "top of the slip by 1/3[1 -1 0 0] on (0 0 0 1)", "guest": "Ti on a site of Ru", "series": ["Guests on sites of Ru at the top of the slip by 1/3[1 -1 0 0] on (0 0 0 1) in hcp Ru"], "definition": "A segregation energy is that of the cell with the guest at a site, less that with it at the reference, 9.7 Å from the fault's middle. A negative one means that the fault binds the guest. The crystal has slipped by 0.56 of the vector, where its energy is highest, so a negative one lowers the barrier to slip.", "method": "r²SCAN, with plane waves and PAW, in a fixed periodic cell of 120 sites, in which the faults lie 21 Å apart and the guest 9.4 Å from its images. The learned potential PET-MAD, which knows no charge, relaxed 15 starts, with the guest or its neighbours pushed off each site. r²SCAN relaxed every atom, from each ideal site, keeping each start's symmetry, with each atomic plane's centre held sideways. The plane waves faded out smoothly about a cutoff of 450 eV, with Gaussian smearing of 0.2 eV, and energies are taken to zero width. It was relaxed on 4×4×1 k-points, and its energy is on 7×7×2. The DFT code's search for lower electronic states ran on each final structure, on the coarser mesh, and included magnetic ones. PBEsol and RPBE repeated the main sites as single points on r²SCAN's structures, at 360 and 360 eV. The structures were scaled by 0.996 for PBEsol and 1.011 for RPBE, which brings the pure host to that functional's own volume. There is no spin–orbit coupling, and no vibration or temperature. Neighbours are listed out to 3.22 Å, or to 1.22 times the nearest one's distance if that is more.", "known_errors": "These segregation energies haven't been checked against measurements. Wider or longer cells, or denser k-meshes, moved the energies of ten substitutional solutes in nonmagnetic elemental metals by 0.005 eV (5%) on average, and at most by 0.02. Larger cells weren't tried in compounds. A search with three times the starts and no symmetry changed one of 13 cases drawn at random, none of them an interstitial, by over 0.01 eV. That was Ni in TiN, by 0.06, which can leave its site in several directions. A metal's expansion is an estimate, corrected by the finer mesh's stress and a guessed stiffness, and can differ by 0.05 Å from its relaxed structure's.", "segregation_energy_on_the_site_nearest_the_fault's_middle_eV": {"r2SCAN": -0.365, "PBEsol": -0.361, "RPBE": -0.333}, "agreement": "The methods agree on the sign. They span 0.032, or 9% of their mean size.", "sites": [{"height_ang": -1.15, "segregation_energy_eV": {"r2SCAN": -0.365, "PBEsol": -0.361, "RPBE": -0.333}, "r2SCAN": {"without_the_guest": {"neighbours_ang": "3 Ru at 2.618, 2 Ru at 2.673, 6 Ru at 2.704, 1 Ru at 3.219", "bader_charge_e": -0.02}, "neighbours_ang": "2 Ru at 2.635, 2 Ru at 2.690, 2 Ru at 2.705, 1 Ru at 2.730, 2 Ru at 2.739, 2 Ru at 2.750, 1 Ru at 3.143", "move_off_the_site_ang": 0.1, "bader_charge_e": 1.45, "segregation_on_the_coarser_mesh_eV": -0.333}}, {"height_ang": -3.25, "segregation_energy_eV": {"r2SCAN": -0.023, "PBEsol": -0.015, "RPBE": -0.017}, "r2SCAN": {"without_the_guest": {"neighbours_ang": "3 Ru at 2.618, 3 Ru at 2.633, 6 Ru at 2.704", "bader_charge_e": 0.02}, "neighbours_ang": "1 Ru at 2.614, 2 Ru at 2.621, 3 Ru at 2.697, 2 Ru at 2.703, 2 Ru at 2.711, 2 Ru at 2.717", "move_off_the_site_ang": 0.05, "bader_charge_e": 1.45, "segregation_on_the_coarser_mesh_eV": -0.005}}, {"height_ang": -5.37, "segregation_energy_eV": {"r2SCAN": 0.04}, "r2SCAN": {"without_the_guest": {"neighbours_ang": "3 Ru at 2.633, 3 Ru at 2.654, 6 Ru at 2.704", "bader_charge_e": 0.0}, "neighbours_ang": "1 Ru at 2.647, 2 Ru at 2.657, 3 Ru at 2.667, 6 Ru at 2.718", "move_off_the_site_ang": 0.01, "bader_charge_e": 1.45, "segregation_on_the_coarser_mesh_eV": 0.046}}, {"height_ang": -7.52, "segregation_energy_eV": {"r2SCAN": -0.002}, "r2SCAN": {"without_the_guest": {"neighbours_ang": "3 Ru at 2.643, 3 Ru at 2.654, 6 Ru at 2.704", "bader_charge_e": -0.01}, "neighbours_ang": "3 Ru at 2.661, 2 Ru at 2.675, 1 Ru at 2.681, 6 Ru at 2.717", "move_off_the_site_ang": 0.0, "bader_charge_e": 1.45, "segregation_on_the_coarser_mesh_eV": -0.012}}, {"height_ang": 9.65, "role": "the reference", "stands_at_eV": 0.0, "r2SCAN": {"without_the_guest": {"neighbours_ang": "3 Ru at 2.636, 3 Ru at 2.643, 6 Ru at 2.704", "bader_charge_e": 0.0}, "neighbours_ang": "6 Ru at 2.660, 6 Ru at 2.716", "move_off_the_site_ang": 0.01, "bader_charge_e": 1.45}}], "change_in_the_fault's_energy_for_each_percent_of_those_sites_mJ_per_m2": {"about": "It's an estimate for dilute guests spread at random, with no segregation. One part sums the energies on the 6 atomic planes of Ru nearest the fault, and is uncertain by about 0.8, from the reference alone. The other is from the fault's own stress, as each per cent changes the lattice by +0.044%, taken as alike along all axes.", "r2SCAN": -17.2, "its_parts": {"from_the_sites": -17.6, "from_the_lattice": 0.4}}, "relaxation_volume_at_the_reference_from_the_cell's_pressure_r2SCAN_ang3": 1.8, "clean_fault_r2SCAN": {"energy_mJ_per_m2": 1026, "expansion_along_the_normal_ang": 0.11, "volume_for_each_site_ang3": 13.57}, "perfect_crystal_r2SCAN": {"space_group": "P6_3/mmc (194)", "unstrained_cell_to_which_the_indices_refer": {"a_ang": 2.704, "b_ang": 2.704, "c_ang": 4.263, "alpha": 90.0, "beta": 90.0, "gamma": 120.0}, "bulk_modulus_at_fixed_shape_and_sites_GPa": 338}, "structures_r2SCAN": {"about": "The atoms are those nearest the guest, in Å from it, with z along the fault's normal.", "cell_ang": [[8.113, -4.684, 0.0], [0.0, 9.368, 0.0], [0.0, 0.874, 21.427]], "at_a_height_of_-1.15_ang": ["Ti 0.000 0.000 0.000", "Ru -1.397 0.101 2.232", "Ru 1.397 0.101 2.232", "Ru -1.345 -0.768 -2.200", "Ru 1.345 -0.768 -2.200", "Ru -1.353 -2.341 -0.085", "Ru 1.353 -2.341 -0.085", "Ru 0.000 1.577 -2.229", "Ru 1.374 2.367 -0.096", "Ru -1.374 2.367 -0.096", "Ru 2.748 0.009 -0.113", "Ru -2.748 0.009 -0.113", "Ru 0.000 -2.236 2.209", "Ru 0.000 2.423 2.179", "Ru 0.000 -3.106 -2.194", "Ru 2.692 1.565 -2.194", "Ru -2.692 1.565 -2.194", "Ru -2.705 -2.239 2.208", "Ru 2.705 -2.239 2.208", "Ru 2.708 2.445 2.207", "Ru -2.708 2.445 2.207", "Ru 0.000 0.009 -4.309", "Ru 0.000 0.883 4.304", "Ru 4.042 0.108 2.213", "Ru -4.042 0.108 2.213", "Ru -2.704 -3.115 -2.208", "Ru 2.704 -3.115 -2.208", "Ru 4.056 -0.776 -2.213", "Ru -4.056 -0.776 -2.213", "Ru 0.000 -4.684 -0.111"], "at_the_reference": ["Ti 0.000 0.000 0.000", "Ru 1.357 0.784 -2.149", "Ru 1.356 0.782 2.150", "Ru 0.000 -1.567 2.150", "Ru -1.357 0.784 -2.149", "Ru -1.356 0.782 2.150", "Ru 0.000 -1.569 -2.149", "Ru 1.349 2.356 0.005", "Ru -1.349 2.356 0.005", "Ru 2.716 -0.009 0.005", "Ru -1.365 -2.347 0.005", "Ru 1.365 -2.347 0.005", "Ru -2.716 -0.009 0.005", "Ru -2.699 -1.558 -2.123", "Ru 2.699 -1.558 -2.123", "Ru -2.699 -1.558 2.125", "Ru 2.699 -1.558 2.125", "Ru 0.000 3.117 2.124", "Ru 0.000 3.118 -2.124", "Ru 0.000 -0.001 4.245", "Ru 0.000 -0.001 -4.255", "Ru 2.706 3.121 2.131", "Ru 4.056 0.782 -2.131", "Ru -4.056 0.782 -2.131", "Ru -2.706 3.121 -2.129", "Ru -2.706 3.121 2.131", "Ru 4.056 0.783 2.132", "Ru -1.351 -3.905 -2.131", "Ru 1.351 -3.905 -2.131", "Ru 1.351 -3.905 2.132"]}, "run_times": ["r²SCAN relaxation of the perfect crystal, in the DFT code (2 atoms): 19 s on 8 vCPUs (AMD EPYC).", "r²SCAN single points of the perfect crystal, in the DFT code (10 atoms): 38 s on 8 vCPUs (AMD EPYC).", "r²SCAN relaxations and single points along a slip, in the DFT code, 2 runs (10 atoms): 110 to 1,107 s each on 16 vCPUs (AMD EPYC).", "a search of a guest's sites and forms on the learned potential PET-MAD (120 atoms): 36 s on 16 vCPUs (Intel Xeon).", "r²SCAN runs of the wide cell without a guest, in the DFT code, 2 runs (120 atoms): 111 to 1,197 s each on 16 vCPUs (AMD EPYC).", "r²SCAN relaxation and single point of a guest at one site, in the DFT code, 5 runs (120 atoms): 2,360 to 2,692 s each on 16 vCPUs (AMD EPYC).", "PBEsol search for the perfect crystal's volume, in the DFT code (2 atoms): 7 s on 8 vCPUs (AMD EPYC).", "PBEsol single points on r²SCAN's structures, in the DFT code, 3 runs (120 atoms): 897 to 1,093 s each on 16 vCPUs (AMD EPYC).", "RPBE search for the perfect crystal's volume, in the DFT code (2 atoms): 9 s on 8 vCPUs (AMD EPYC).", "RPBE single points on r²SCAN's structures, in the DFT code, 3 runs (120 atoms): 910 to 1,094 s each on 16 vCPUs (AMD EPYC)."]}